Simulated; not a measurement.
{"reaction": "RhCp(CO) + HBr → RhHCpBr(CO)", "what": "Oxidative addition in the gas: the metal inserts into the Br–H bond of HBr.", "abbreviations": {"Cp": "cyclopentadienyl, C5H5"}, "about": "One reaction of two uncharged molecules in the gas. The first is a precursor for atomic layer or chemical vapour deposition, a fragment of one or the product of its earlier exchanges, and the other a co-reactant, etchant, by-product or radical that it may meet. Such reactions run where doses overlap, and are only analogues of those on a surface. The reaction was listed by rule, so the same pair may react faster in another way, and its molecules may never have been made. Each is taken as a monomer, though some, such as BH3 and many of Al's, dimerise. Formulas show which atoms are joined, and no multiple bonds.", "method": {"program": "PySCF 2.15.1, in Gaussian basis sets with density fitting. Elements beyond Kr have scalar-relativistic core potentials, and lighter ones no relativity.", "search": "The learned potential OrbMol-v2 searched each molecule's shapes, conformers and spins. It sought the path from random guesses with the bonds half made, and by drawing the free molecules together, and followed each saddle down on both sides. Isomers of one complex are taken to interconvert freely.", "structures": "The lowest few forms of each molecule and the lowest path's saddles were relaxed in ωB97X-D3(BJ), in def2-TZVP with def2-SVP on C and H. So were that path's intermediates, and the reactants' complex and the deepest one where the potential binds them by over 34 kJ/mol, in one whole spin. That functional also gave the harmonic vibrations (by finite differences), the dipoles, the Mayer bond orders and the Hirshfeld charges, whose free atoms are spherical, spin-restricted Hartree–Fock ones.", "energies": "Single points on those structures in def2-TZVPD, with no counterpoise correction. ωB97M-V is the main method, and each molecule has the spin that is lowest in it. Open shells are unrestricted, and so is a singlet saddle, pair's complex or molecule with a partly filled d shell, where ωB97X-D3(BJ) finds that lower. Those states were tested for stability only in that functional, from which the others start. The d⁰ molecules of Cr, Ru and Os were tested too, unless a doubt says otherwise, but are taken as open shells only where all four functionals prefer that by 8 kJ/mol or more, since exact exchange favours it. Other singlet molecules are restricted and untested. r²SCAN has no exact exchange, and usually puts barriers too low. Spin–orbit coupling is left out, but for the levels of free O, OH and halogen atoms, which are from separate first-order PBE0 runs in our DFT code.", "CCSD(T)": "On restricted Hartree–Fock orbitals with a frozen core, in def2-TZVPP, plus MP2's change on going to def2-QZVPP. It isn't extrapolated to a complete basis. Transition metals' outer s and p shells, and the d shells of Ga to Br and In to I, are correlated in these valence bases with no counterpoise correction, which overbinds their saddles and complexes (by up to 26 kJ/mol, or 39%, in a few tests in MP2).", "thermal_terms": "Ideal gases at 1 bar, of rigid rotors with unscaled harmonic vibrations, each in one conformer. The entropy of modes under about 100 cm⁻¹ is damped by Grimme's formula. All the methods share these terms.", "rates": "Transition-state theory from the free reactants over each saddle, with Eckart's tunnelling. That is in series with their meeting, as hard spheres 5 Å across, and with the products' parting, by detailed balance with such a meeting (or for a single product, with its falling apart at kT/h). They're forward rates, in the limit of high pressure, with any complex in a steady state. An error of 10 kJ/mol changes one eightfold at 300 °C. The shared entropies' error can be tenfold too, and isn't in the spread."}, "known_errors": ["Against measurements on small molecules, ωB97M-V missed three of our five marks. Its reaction enthalpies are off by 7 kJ/mol on average (8%) in 27 cases with no transition metal, which passed, and by 20 (24%) in 14 with one, which missed. Its 16 rates of abstraction are off threefold on average, which passed. Its 12 other rates are off twentyfold, and their changes between like cases by 106%, which missed. The worst are its only two of transition metals: Ti(NMe2)4 with NH3 is ten million times too slow, for no known reason, and Fe(CO)4 with H2, which changes spin, 20,000 times too fast. Its 20 activation energies are off by 7 kJ/mol (42%), which missed. In that order CCSD(T), which lacks that Ti case, is off by 6%, 16%, elevenfold, eightfold and 21%. Four more cases have no calculated rate. Nearly all the rates are of silanes and germanes, and none is of Mo, W, Ru, Rh or Ir, nor of an exchange between centres, a silylation, an addition to an oxo or a transfer of O.", "In 47 random cases with a rate, most of them small, a separate search from other random starts gave one over ten times higher in 1 (2%), by 300,000 times, and over ten times lower in 2.", "DFT refines only the potential's lowest saddle for a stage, unless that fails. "], "molecules": {"RhCp(CO)": {"spin": "singlet", "other_spins_over_it_kJ_mol": {"triplet": {"ωB97M-V": 2.1, "PW6B95-D3(BJ)": 2.7, "PBE0-D3(BJ)": -0.2, "r²SCAN-D4": -1.4}}, "charges_e": ["Rh +0.22"], "dipole_D": 2.07, "symmetry_number": 1}, "HBr": {"spin": "singlet", "reacting_bonds": ["Br–H 1.42 Å, order 0.99"], "charges_e": ["Br -0.10"], "dipole_D": 0.95, "symmetry_number": 1}, "RhHCpBr(CO)": {"spin": "singlet", "reacting_bonds": ["Rh–Br 2.45 Å, order 0.86", "Rh–H 1.54 Å, order 0.85"], "charges_e": ["Rh +0.31"], "dipole_D": 5.66, "symmetry_number": 1}}, "the_parted_bond_in_the_product": "Br–H 2.74 Å, order 0.00", "reaction_enthalpy_at_298_K_kJ_mol": {"ωB97M-V": -182.6, "PW6B95-D3(BJ)": -177.2, "PBE0-D3(BJ)": -186.5, "r²SCAN-D4": -201.0, "CCSD(T)": -191.3, "range": "23.8 kJ/mol, 13% of their mean size", "signs": "agree"}, "of_which_zero_point_kJ_mol": 14.1, "reaction_entropy_at_298_K_J_mol_K": -152.6, "ωB97M-V_reaction_free_energy_at_1_bar_kJ_mol": {"100 °C": -125.4, "200 °C": -109.6, "300 °C": -93.8, "400 °C": -78.0}, "paths": [{"whole_spin": "singlet", "tries": 80, "path": "The lowest found. A lower one may exist.", "stages": [{"no_barrier": "On the potential the free reactants can fall together into the product with no barrier. ωB97X-D3(BJ) single points at 26 places on that approach, from +5 to -207 kJ/mol over those molecules in their lowest spins, show none over 4 kJ/mol, though one between two of them wouldn't show, and that functional and basis tend to bind more than ωB97M-V does."}], "lowest_complexes_found": [{"what": "the reactants' complex", "enthalpy_over_the_free_reactants_at_298_K_kJ_mol": {"ωB97M-V": -74.6, "PW6B95-D3(BJ)": -72.8, "PBE0-D3(BJ)": -79.1, "r²SCAN-D4": -81.7, "range": "8.9 kJ/mol, 12% of their mean size", "signs": "agree"}, "entropy_at_298_K_J_mol_K": -134.1, "parting": ["Br–H 1.43 Å, order 0.94"], "forming": ["Rh–Br 2.49 Å, order 0.48", "Rh–H 3.16 Å, order 0.00"], "charge_on_the_first_reactants_atoms_e": -0.17}]}], "rates": {"no_saddle": "The methods enter only by the reaction's free energy, so their agreement says nothing of the rate's error.", "°C": [100, 200, 300, 400], "log10_rate_constant_cm3_per_molecule_and_s": {"hard spheres": [-9.5, -9.5, -9.4, -9.4]}, "ωB97M-V_log10_chance_per_collision": [0.0, 0.0, 0.0, 0.0], "ωB97M-V_limited_at_300_°C_by": "the reactants' meeting, so this is only a ceiling, and the need to line up can make the real rate far lower"}, "doubts": ["A single product has to lose its energy in collisions, so at a reactor's low pressure the rate can be far lower, or the product may fall apart in another way."], "run_times": ["search over shapes, conformers and spins, with the learned potential OrbMol-v2, 3 runs (2 to 15 atoms): 14 to 85 s each on 4 vCPUs (AMD EPYC, Intel Xeon).", "ωB97X-D3(BJ) relaxations and vibrations, and single points in four functionals, in PySCF, 2 runs (13 to 15 atoms): 1,126 to 1,894 s each on 8 vCPUs (AMD EPYC).", "ωB97X-D3(BJ) relaxations and vibrations, and single points in four functionals, in PySCF (2 atoms): 10 s on 4 vCPUs (AMD EPYC).", "search for a reaction's path, with the learned potential OrbMol-v2 (15 atoms): 425 s on 16 vCPUs (AMD EPYC).", "ωB97X-D3(BJ) single points along a path, in PySCF (15 atoms): 1,421 s on 8 vCPUs (Intel Xeon).", "ωB97X-D3(BJ) relaxation of a complex, its vibrations, and single points in four functionals, in PySCF (15 atoms): 1,860 s on 8 vCPUs (Intel Xeon).", "CCSD(T) in a triple-zeta basis, and MP2 in that and a quadruple-zeta one, in PySCF (13 atoms): 2,704 s on 16 vCPUs (Intel Xeon).", "CCSD(T) in a triple-zeta basis, and MP2 in that and a quadruple-zeta one, in PySCF (2 atoms): 6 s on 4 vCPUs (AMD EPYC).", "CCSD(T) in a triple-zeta basis, and MP2 in that and a quadruple-zeta one, in PySCF (15 atoms): 4,815 s on 32 vCPUs (AMD EPYC)."]}